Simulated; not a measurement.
{"series": "Thermal ALD from Ni(CO)4 and Al(N(CH3)2)3 and then H2", "what_changes": "the film or its face", "about": "These values are gathered from the members' own records, and the series may have further members that aren't given here. A pair of members is compared in the methods that have both. The methods disagree on it if two put it in opposite orders, each by more than any stated margin, and it's otherwise too close to tell if one is within that margin. Signs are counted likewise. A percentage is null where the mean size is within the margin. Agreement between methods doesn't show that they're right.", "quantities": [{"quantity": "the lowest temperature at which the precursor by itself goes on depositing its metal, or a carbide, nitride, oxide or phosphide of it, in K", "methods_and_checks": ["Our own mean-field simulations of thermal ALD on one face of the film, every 25 °C from 50 to 650 °C, with rate constants from plane-wave DFT: rev-vdW-DF2's structures and vibrations, and each functional's single points. Doses are 10 Pa of the precursor for 2 s and 100 Pa of each co-reactant for 10 s. optB88-vdW is close kin to rev-vdW-DF2, and RPBE has no dispersion, which can give a molecule a false barrier to landing. The model has only the film's own surface and buries free carbon only where a quantity says so, so it can miss the decomposition that ends a real window. It assumes that by-products never return, so that an uphill cycle can run, that a dose of Si or B limits itself, and that just one layer of a compound film can react in a cycle, and mixes freely. It also assumes that H and a co-reactant's own species don't crowd the precursor's, though in DFT's layers they do. Many windows rest on that, so a note gives rev-vdW-DF2's value with shared crowding where it differs. Each cycle has its own list of steps, whose choice can change a carbon-bearing precursor's growth hundreds of times, and decide whether there is any. A full layer can jam, since a step's products need their whole size in it, which can give a false lack of growth. Growth can be very sensitive to those sizes: making one residue 7% smaller cut one cycle's a hundredfold, and giving fragments that differ only in H their own sizes, in place of one, moved some onsets by over 200 K, in several functionals alike. Growth counts as the film's where it's near its composition, the precursor doesn't go on depositing with its residues, and no one foreign solid stays favoured, with over one atom a nm² of its foreign elements on the face, through all the doses (in unlimited growth, the precursor's) of the last cycle, or of most of the last ones where they swing. One usually is after some dose, so a real film may be impure. Growth doesn't count as self-limited where a longer dose of the precursor, or of a co-reactant with Al or Zn, was found to raise the deposit steeply, to several layers. All four functionals put every checked deposition from a halide, a carbonyl or RuO4 too far uphill, by about half of its enthalpy's mean size, so a lack of growth, or etching, may be false even where they agree. This model missed our pass mark against published processes (70% of each outcome right, and temperatures within 50 K, better than guessing their median and 75% in order). So did an earlier version, whose cases guided its changes. It ran at its own doses, on flat faces, and is fitted to no case, but wasn't built blind to any. Growth counted, self-limited or not, at any temperature that the paper tried, unless one foreign solid stayed favoured. The figures are rev-vdW-DF2's. Its new cases are too few for a pass. Of 6 processes that grew the metal, it grew it in 3, but all of those are just old cases with one more dose. In 6 that grew an oxide or a nitride, it grew no metal, but nothing else either. For 7 precursors, its temperatures of decomposition were a mean 219 K from the published ones (42% of the absolute temperature; +162 K with its sign), or 120 K (23%; +40 K) if their carbon can become graphite, against 85 K for guessing their median. Many of the published ones are only upper bounds, and one is disputed. On the old cases, which are no test of the changes, it grew the metal in 19 of the 24 that did (RPBE in 4, and rev-vdW-DF2 in 2 if every adsorbate crowds every other), and wrongly in 3 of the 11 that didn't. It was off by 78 K (16%; +58 K) in 18 lowest reported temperatures of growth, against 47 K for guessing, and by 267 K (50%; +255 K) in 8 of decomposition, or 126 K (24%; +37 K) with graphite, against 86 K. Temperatures outside 50 to 650 °C count as those ends, and without graphite 9 of the 15 precursors didn't decompose below 650 °C. Most of the processes that grew the metal burn the ligands of Ru, Rh or Ir, and none confirms the model's growth from a chloride, or of a silicide or an aluminide. The model also missed our pass mark on published processes for Co, Cu, Ni, Pt, W and four nitrides, with no silicide or aluminide among them. They were listed beforehand, but the model was then changed after runs on closely related cycles, and a few weren't calculated. In rev-vdW-DF2 it grew the metal in 13 of 15 that did (7 if every adsorbate crowds every other, and 4 in RPBE), though two of those were only a Cu precursor's own decomposition. The count stayed at 13 until more of nitrogen's steps were added, which made it 14, but that came after these results had been seen, so the gain is no test. It grew the metal in just 2 of 12 more that had been set aside as poorer tests. It grew a conducting nitride in 2 of 10 that did, and only from 450 °C. Of 28 that gave an oxide, another nitride or nothing, it wrongly grew the conductor in 11 (4 with that crowding), and nothing in 14. With O₂ or O₃ as the only co-reactant, all 12 processes of Co, Cu, Ni and W really gave oxides, but it gave the metal in 7. It was off by a mean 122 K (23% of the absolute temperature; +89 K with its sign) in 11 lowest reported temperatures of growth, most of all on the nitrides, against 79 K for guessing their median. In 11 temperatures of decomposition, many only bounds and none on Cu or Ni, it was off by 264 K (51%; +264 K), or 135 K (26%; +84 K) with graphite, against 66 K. Those figures count as 650 °C the 2 that didn't grow below that, and the 7 that didn't decompose (1 with graphite)."], "members": [{"member": "NiAl(100)", "note": "With shared crowding, 398 K. Any metal from the precursor by itself grows at this compound face's rates, though it would soon cover the face, so such growth may be false. The precursor's carbon has no sink in the model's main runs, so any that stays shuts the face, and limits the growth by assumption. A lack of deposition by the precursor alone, or a window's upper end, is therefore no sign that it's stable. In the other limit, if its carbon can also become graphite with no barrier, which may be too easy, the precursor alone first goes on depositing at 125 °C in rev-vdW-DF2. Only bare C atoms and chains become graphite, so any other fragments can jam the face, and delay that by over 100 K. Near or below the simulated amounts of O*, DFT's layers rebuild the face or react, so their saturation is unsure, and a real face may go on reacting.", "rev-vdW-DF2": 373.0, "r²SCAN+rVV10": 423.0, "optB88-vdW": 373.0, "RPBE": 523.0}, {"member": "NiAl(110)", "note": "Perhaps lower in rev-vdW-DF2, optB88-vdW and RPBE. With shared crowding, 348 K. Any metal from the precursor by itself grows at this compound face's rates, though it would soon cover the face, so such growth may be false. The precursor's carbon has no sink in the model's main runs, so any that stays shuts the face, and limits the growth by assumption. A lack of deposition by the precursor alone, or a window's upper end, is therefore no sign that it's stable. In the other limit, if its carbon can also become graphite with no barrier, which may be too easy, the precursor alone first goes on depositing at 50 °C in rev-vdW-DF2. Only bare C atoms and chains become graphite, so any other fragments can jam the face, and delay that by over 100 K.", "rev-vdW-DF2": 323.0, "r²SCAN+rVV10": 348.0, "optB88-vdW": 323.0, "RPBE": 323.0}, {"member": "Ni₂Al₃(10-11)", "note": "No temperature can be given in RPBE. Perhaps lower in optB88-vdW. With shared crowding, 373 K. Any metal from the precursor by itself grows at this compound face's rates, though it would soon cover the face, so such growth may be false. The precursor's carbon has no sink in the model's main runs, so any that stays shuts the face, and limits the growth by assumption. A lack of deposition by the precursor alone, or a window's upper end, is therefore no sign that it's stable. In the other limit, if its carbon can also become graphite with no barrier, which may be too easy, the precursor alone first goes on depositing at 75 °C in rev-vdW-DF2. Only bare C atoms and chains become graphite, so any other fragments can jam the face, and delay that by over 100 K.", "rev-vdW-DF2": 348.0, "r²SCAN+rVV10": 398.0, "optB88-vdW": 323.0}], "agreement": {"margin": 25.0, "all methods but RPBE": {"on_each_member's_sign": {"agree": 3, "disagree": 0}, "on_each_pair's_order": {"agree": 1, "disagree": 0, "too_close_to_tell": 2}}, "all methods": {"on_each_member's_sign": {"agree": 3, "disagree": 0}, "on_each_pair's_order": {"agree": 1, "disagree": 0, "too_close_to_tell": 2}}, "r²SCAN+rVV10 against rev-vdW-DF2": {"on_each_member's_sign": {"agree": 3, "disagree": 0}, "on_each_pair's_order": {"agree": 1, "disagree": 0, "too_close_to_tell": 2}, "mean_difference": 41.7, "mean_absolute_difference_as_percent_of_the_mean_size": 12.0, "mean_absolute_difference_in_changes_between_members_as_percent_of_their_mean_size": 50.0}, "optB88-vdW against rev-vdW-DF2": {"on_each_member's_sign": {"agree": 3, "disagree": 0}, "on_each_pair's_order": {"agree": 1, "disagree": 0, "too_close_to_tell": 2}, "mean_difference": -8.33, "mean_absolute_difference_as_percent_of_the_mean_size": 2.4, "mean_absolute_difference_in_changes_between_members_as_percent_of_their_mean_size": 50.0}, "RPBE against rev-vdW-DF2": {"on_each_member's_sign": {"agree": 2, "disagree": 0}, "on_each_pair's_order": {"agree": 1, "disagree": 0}, "mean_difference": 75.0, "mean_absolute_difference_as_percent_of_the_mean_size": 21.6, "mean_absolute_difference_in_changes_between_members_as_percent_of_their_mean_size": 300.0}}}, {"quantity": "the lowest temperature at which one dose of the precursor by itself leaves a C atom a nm² in broken ligands, in K", "methods_and_checks": ["Our own mean-field simulations of thermal ALD on one face of the film, every 25 °C from 50 to 650 °C, with rate constants from plane-wave DFT: rev-vdW-DF2's structures and vibrations, and each functional's single points. Doses are 10 Pa of the precursor for 2 s and 100 Pa of each co-reactant for 10 s. optB88-vdW is close kin to rev-vdW-DF2, and RPBE has no dispersion, which can give a molecule a false barrier to landing. The model has only the film's own surface and buries free carbon only where a quantity says so, so it can miss the decomposition that ends a real window. It assumes that by-products never return, so that an uphill cycle can run, that a dose of Si or B limits itself, and that just one layer of a compound film can react in a cycle, and mixes freely. It also assumes that H and a co-reactant's own species don't crowd the precursor's, though in DFT's layers they do. Many windows rest on that, so a note gives rev-vdW-DF2's value with shared crowding where it differs. Each cycle has its own list of steps, whose choice can change a carbon-bearing precursor's growth hundreds of times, and decide whether there is any. A full layer can jam, since a step's products need their whole size in it, which can give a false lack of growth. Growth can be very sensitive to those sizes: making one residue 7% smaller cut one cycle's a hundredfold, and giving fragments that differ only in H their own sizes, in place of one, moved some onsets by over 200 K, in several functionals alike. Growth counts as the film's where it's near its composition, the precursor doesn't go on depositing with its residues, and no one foreign solid stays favoured, with over one atom a nm² of its foreign elements on the face, through all the doses (in unlimited growth, the precursor's) of the last cycle, or of most of the last ones where they swing. One usually is after some dose, so a real film may be impure. Growth doesn't count as self-limited where a longer dose of the precursor, or of a co-reactant with Al or Zn, was found to raise the deposit steeply, to several layers. All four functionals put every checked deposition from a halide, a carbonyl or RuO4 too far uphill, by about half of its enthalpy's mean size, so a lack of growth, or etching, may be false even where they agree. This model missed our pass mark against published processes (70% of each outcome right, and temperatures within 50 K, better than guessing their median and 75% in order). So did an earlier version, whose cases guided its changes. It ran at its own doses, on flat faces, and is fitted to no case, but wasn't built blind to any. Growth counted, self-limited or not, at any temperature that the paper tried, unless one foreign solid stayed favoured. The figures are rev-vdW-DF2's. Its new cases are too few for a pass. Of 6 processes that grew the metal, it grew it in 3, but all of those are just old cases with one more dose. In 6 that grew an oxide or a nitride, it grew no metal, but nothing else either. For 7 precursors, its temperatures of decomposition were a mean 219 K from the published ones (42% of the absolute temperature; +162 K with its sign), or 120 K (23%; +40 K) if their carbon can become graphite, against 85 K for guessing their median. Many of the published ones are only upper bounds, and one is disputed. On the old cases, which are no test of the changes, it grew the metal in 19 of the 24 that did (RPBE in 4, and rev-vdW-DF2 in 2 if every adsorbate crowds every other), and wrongly in 3 of the 11 that didn't. It was off by 78 K (16%; +58 K) in 18 lowest reported temperatures of growth, against 47 K for guessing, and by 267 K (50%; +255 K) in 8 of decomposition, or 126 K (24%; +37 K) with graphite, against 86 K. Temperatures outside 50 to 650 °C count as those ends, and without graphite 9 of the 15 precursors didn't decompose below 650 °C. Most of the processes that grew the metal burn the ligands of Ru, Rh or Ir, and none confirms the model's growth from a chloride, or of a silicide or an aluminide. The model also missed our pass mark on published processes for Co, Cu, Ni, Pt, W and four nitrides, with no silicide or aluminide among them. They were listed beforehand, but the model was then changed after runs on closely related cycles, and a few weren't calculated. In rev-vdW-DF2 it grew the metal in 13 of 15 that did (7 if every adsorbate crowds every other, and 4 in RPBE), though two of those were only a Cu precursor's own decomposition. The count stayed at 13 until more of nitrogen's steps were added, which made it 14, but that came after these results had been seen, so the gain is no test. It grew the metal in just 2 of 12 more that had been set aside as poorer tests. It grew a conducting nitride in 2 of 10 that did, and only from 450 °C. Of 28 that gave an oxide, another nitride or nothing, it wrongly grew the conductor in 11 (4 with that crowding), and nothing in 14. With O₂ or O₃ as the only co-reactant, all 12 processes of Co, Cu, Ni and W really gave oxides, but it gave the metal in 7. It was off by a mean 122 K (23% of the absolute temperature; +89 K with its sign) in 11 lowest reported temperatures of growth, most of all on the nitrides, against 79 K for guessing their median. In 11 temperatures of decomposition, many only bounds and none on Cu or Ni, it was off by 264 K (51%; +264 K), or 135 K (26%; +84 K) with graphite, against 66 K. Those figures count as 650 °C the 2 that didn't grow below that, and the 7 that didn't decompose (1 with graphite)."], "members": [{"member": "NiAl(100)", "note": "Perhaps lower in rev-vdW-DF2, optB88-vdW and RPBE. Any metal from the precursor by itself grows at this compound face's rates, though it would soon cover the face, so such growth may be false. The precursor's carbon has no sink in the model's main runs, so any that stays shuts the face, and limits the growth by assumption. A lack of deposition by the precursor alone, or a window's upper end, is therefore no sign that it's stable. In the other limit, if its carbon can also become graphite with no barrier, which may be too easy, the precursor alone first goes on depositing at 125 °C in rev-vdW-DF2. Only bare C atoms and chains become graphite, so any other fragments can jam the face, and delay that by over 100 K. Near or below the simulated amounts of O*, DFT's layers rebuild the face or react, so their saturation is unsure, and a real face may go on reacting.", "rev-vdW-DF2": 323.0, "r²SCAN+rVV10": 373.0, "optB88-vdW": 323.0, "RPBE": 323.0}, {"member": "NiAl(110)", "note": "None up to 923 K in RPBE. With shared crowding, none. Any metal from the precursor by itself grows at this compound face's rates, though it would soon cover the face, so such growth may be false. The precursor's carbon has no sink in the model's main runs, so any that stays shuts the face, and limits the growth by assumption. A lack of deposition by the precursor alone, or a window's upper end, is therefore no sign that it's stable. In the other limit, if its carbon can also become graphite with no barrier, which may be too easy, the precursor alone first goes on depositing at 50 °C in rev-vdW-DF2. Only bare C atoms and chains become graphite, so any other fragments can jam the face, and delay that by over 100 K.", "rev-vdW-DF2": 748.0, "r²SCAN+rVV10": 673.0, "optB88-vdW": 823.0}, {"member": "Ni₂Al₃(10-11)", "note": "None up to 923 K in RPBE. Any metal from the precursor by itself grows at this compound face's rates, though it would soon cover the face, so such growth may be false. The precursor's carbon has no sink in the model's main runs, so any that stays shuts the face, and limits the growth by assumption. A lack of deposition by the precursor alone, or a window's upper end, is therefore no sign that it's stable. In the other limit, if its carbon can also become graphite with no barrier, which may be too easy, the precursor alone first goes on depositing at 75 °C in rev-vdW-DF2. Only bare C atoms and chains become graphite, so any other fragments can jam the face, and delay that by over 100 K.", "rev-vdW-DF2": 398.0, "r²SCAN+rVV10": 473.0, "optB88-vdW": 348.0}], "agreement": {"margin": 25.0, "all methods but RPBE": {"on_each_member's_sign": {"agree": 3, "disagree": 0}, "on_each_pair's_order": {"agree": 2, "disagree": 0, "too_close_to_tell": 1}}, "all methods": {"on_each_member's_sign": {"agree": 3, "disagree": 0}, "on_each_pair's_order": {"agree": 2, "disagree": 0, "too_close_to_tell": 1}}, "r²SCAN+rVV10 against rev-vdW-DF2": {"on_each_member's_sign": {"agree": 3, "disagree": 0}, "on_each_pair's_order": {"agree": 3, "disagree": 0}, "mean_difference": 16.7, "mean_absolute_difference_as_percent_of_the_mean_size": 13.6, "mean_absolute_difference_in_changes_between_members_as_percent_of_their_mean_size": 35.3}, "optB88-vdW against rev-vdW-DF2": {"on_each_member's_sign": {"agree": 3, "disagree": 0}, "on_each_pair's_order": {"agree": 2, "disagree": 0, "too_close_to_tell": 1}, "mean_difference": 8.33, "mean_absolute_difference_as_percent_of_the_mean_size": 8.5, "mean_absolute_difference_in_changes_between_members_as_percent_of_their_mean_size": 29.4}}}, {"quantity": "the lowest temperature at which the precursor by itself goes on depositing if its carbon can also become graphite with no barrier, in K", "methods_and_checks": ["Our own mean-field simulations of thermal ALD on one face of the film, every 25 °C from 50 to 650 °C, with rate constants from plane-wave DFT: rev-vdW-DF2's structures and vibrations, and each functional's single points. Doses are 10 Pa of the precursor for 2 s and 100 Pa of each co-reactant for 10 s. optB88-vdW is close kin to rev-vdW-DF2, and RPBE has no dispersion, which can give a molecule a false barrier to landing. The model has only the film's own surface and buries free carbon only where a quantity says so, so it can miss the decomposition that ends a real window. It assumes that by-products never return, so that an uphill cycle can run, that a dose of Si or B limits itself, and that just one layer of a compound film can react in a cycle, and mixes freely. It also assumes that H and a co-reactant's own species don't crowd the precursor's, though in DFT's layers they do. Many windows rest on that, so a note gives rev-vdW-DF2's value with shared crowding where it differs. Each cycle has its own list of steps, whose choice can change a carbon-bearing precursor's growth hundreds of times, and decide whether there is any. A full layer can jam, since a step's products need their whole size in it, which can give a false lack of growth. Growth can be very sensitive to those sizes: making one residue 7% smaller cut one cycle's a hundredfold, and giving fragments that differ only in H their own sizes, in place of one, moved some onsets by over 200 K, in several functionals alike. Growth counts as the film's where it's near its composition, the precursor doesn't go on depositing with its residues, and no one foreign solid stays favoured, with over one atom a nm² of its foreign elements on the face, through all the doses (in unlimited growth, the precursor's) of the last cycle, or of most of the last ones where they swing. One usually is after some dose, so a real film may be impure. Growth doesn't count as self-limited where a longer dose of the precursor, or of a co-reactant with Al or Zn, was found to raise the deposit steeply, to several layers. All four functionals put every checked deposition from a halide, a carbonyl or RuO4 too far uphill, by about half of its enthalpy's mean size, so a lack of growth, or etching, may be false even where they agree. This model missed our pass mark against published processes (70% of each outcome right, and temperatures within 50 K, better than guessing their median and 75% in order). So did an earlier version, whose cases guided its changes. It ran at its own doses, on flat faces, and is fitted to no case, but wasn't built blind to any. Growth counted, self-limited or not, at any temperature that the paper tried, unless one foreign solid stayed favoured. The figures are rev-vdW-DF2's. Its new cases are too few for a pass. Of 6 processes that grew the metal, it grew it in 3, but all of those are just old cases with one more dose. In 6 that grew an oxide or a nitride, it grew no metal, but nothing else either. For 7 precursors, its temperatures of decomposition were a mean 219 K from the published ones (42% of the absolute temperature; +162 K with its sign), or 120 K (23%; +40 K) if their carbon can become graphite, against 85 K for guessing their median. Many of the published ones are only upper bounds, and one is disputed. On the old cases, which are no test of the changes, it grew the metal in 19 of the 24 that did (RPBE in 4, and rev-vdW-DF2 in 2 if every adsorbate crowds every other), and wrongly in 3 of the 11 that didn't. It was off by 78 K (16%; +58 K) in 18 lowest reported temperatures of growth, against 47 K for guessing, and by 267 K (50%; +255 K) in 8 of decomposition, or 126 K (24%; +37 K) with graphite, against 86 K. Temperatures outside 50 to 650 °C count as those ends, and without graphite 9 of the 15 precursors didn't decompose below 650 °C. Most of the processes that grew the metal burn the ligands of Ru, Rh or Ir, and none confirms the model's growth from a chloride, or of a silicide or an aluminide. The model also missed our pass mark on published processes for Co, Cu, Ni, Pt, W and four nitrides, with no silicide or aluminide among them. They were listed beforehand, but the model was then changed after runs on closely related cycles, and a few weren't calculated. In rev-vdW-DF2 it grew the metal in 13 of 15 that did (7 if every adsorbate crowds every other, and 4 in RPBE), though two of those were only a Cu precursor's own decomposition. The count stayed at 13 until more of nitrogen's steps were added, which made it 14, but that came after these results had been seen, so the gain is no test. It grew the metal in just 2 of 12 more that had been set aside as poorer tests. It grew a conducting nitride in 2 of 10 that did, and only from 450 °C. Of 28 that gave an oxide, another nitride or nothing, it wrongly grew the conductor in 11 (4 with that crowding), and nothing in 14. With O₂ or O₃ as the only co-reactant, all 12 processes of Co, Cu, Ni and W really gave oxides, but it gave the metal in 7. It was off by a mean 122 K (23% of the absolute temperature; +89 K with its sign) in 11 lowest reported temperatures of growth, most of all on the nitrides, against 79 K for guessing their median. In 11 temperatures of decomposition, many only bounds and none on Cu or Ni, it was off by 264 K (51%; +264 K), or 135 K (26%; +84 K) with graphite, against 66 K. Those figures count as 650 °C the 2 that didn't grow below that, and the 7 that didn't decompose (1 with graphite)."], "members": [{"member": "NiAl(100)", "note": "Any metal from the precursor by itself grows at this compound face's rates, though it would soon cover the face, so such growth may be false. The precursor's carbon has no sink in the model's main runs, so any that stays shuts the face, and limits the growth by assumption. A lack of deposition by the precursor alone, or a window's upper end, is therefore no sign that it's stable. In the other limit, if its carbon can also become graphite with no barrier, which may be too easy, the precursor alone first goes on depositing at 125 °C in rev-vdW-DF2. Only bare C atoms and chains become graphite, so any other fragments can jam the face, and delay that by over 100 K. Near or below the simulated amounts of O*, DFT's layers rebuild the face or react, so their saturation is unsure, and a real face may go on reacting.", "rev-vdW-DF2": 398.0, "r²SCAN+rVV10": 448.0, "optB88-vdW": 373.0, "RPBE": 598.0}, {"member": "NiAl(110)", "note": "Perhaps lower in rev-vdW-DF2, optB88-vdW and RPBE. With shared crowding, 348 K. Any metal from the precursor by itself grows at this compound face's rates, though it would soon cover the face, so such growth may be false. The precursor's carbon has no sink in the model's main runs, so any that stays shuts the face, and limits the growth by assumption. A lack of deposition by the precursor alone, or a window's upper end, is therefore no sign that it's stable. In the other limit, if its carbon can also become graphite with no barrier, which may be too easy, the precursor alone first goes on depositing at 50 °C in rev-vdW-DF2. Only bare C atoms and chains become graphite, so any other fragments can jam the face, and delay that by over 100 K.", "rev-vdW-DF2": 323.0, "r²SCAN+rVV10": 348.0, "optB88-vdW": 323.0, "RPBE": 323.0}, {"member": "Ni₂Al₃(10-11)", "note": "No temperature can be given in RPBE. Perhaps lower in optB88-vdW. With shared crowding, 373 K. Any metal from the precursor by itself grows at this compound face's rates, though it would soon cover the face, so such growth may be false. The precursor's carbon has no sink in the model's main runs, so any that stays shuts the face, and limits the growth by assumption. A lack of deposition by the precursor alone, or a window's upper end, is therefore no sign that it's stable. In the other limit, if its carbon can also become graphite with no barrier, which may be too easy, the precursor alone first goes on depositing at 75 °C in rev-vdW-DF2. Only bare C atoms and chains become graphite, so any other fragments can jam the face, and delay that by over 100 K.", "rev-vdW-DF2": 348.0, "r²SCAN+rVV10": 423.0, "optB88-vdW": 323.0}], "agreement": {"margin": 25.0, "all methods but RPBE": {"on_each_member's_sign": {"agree": 3, "disagree": 0}, "on_each_pair's_order": {"agree": 1, "disagree": 0, "too_close_to_tell": 2}}, "all methods": {"on_each_member's_sign": {"agree": 3, "disagree": 0}, "on_each_pair's_order": {"agree": 1, "disagree": 0, "too_close_to_tell": 2}}, "r²SCAN+rVV10 against rev-vdW-DF2": {"on_each_member's_sign": {"agree": 3, "disagree": 0}, "on_each_pair's_order": {"agree": 1, "disagree": 0, "too_close_to_tell": 2}, "mean_difference": 50.0, "mean_absolute_difference_as_percent_of_the_mean_size": 14.0, "mean_absolute_difference_in_changes_between_members_as_percent_of_their_mean_size": 66.7}, "optB88-vdW against rev-vdW-DF2": {"on_each_member's_sign": {"agree": 3, "disagree": 0}, "on_each_pair's_order": {"agree": 2, "disagree": 0, "too_close_to_tell": 1}, "mean_difference": -16.7, "mean_absolute_difference_as_percent_of_the_mean_size": 4.7, "mean_absolute_difference_in_changes_between_members_as_percent_of_their_mean_size": 33.3}, "RPBE against rev-vdW-DF2": {"on_each_member's_sign": {"agree": 2, "disagree": 0}, "on_each_pair's_order": {"agree": 1, "disagree": 0}, "mean_difference": 100.0, "mean_absolute_difference_as_percent_of_the_mean_size": 27.7, "mean_absolute_difference_in_changes_between_members_as_percent_of_their_mean_size": 266.7}}}, {"quantity": "the width of the film's window of self-limited growth up to 400 °C, in K (25 for each temperature in it)", "methods_and_checks": ["Our own mean-field simulations of thermal ALD on one face of the film, every 25 °C from 50 to 650 °C, with rate constants from plane-wave DFT: rev-vdW-DF2's structures and vibrations, and each functional's single points. Doses are 10 Pa of the precursor for 2 s and 100 Pa of each co-reactant for 10 s. optB88-vdW is close kin to rev-vdW-DF2, and RPBE has no dispersion, which can give a molecule a false barrier to landing. The model has only the film's own surface and buries free carbon only where a quantity says so, so it can miss the decomposition that ends a real window. It assumes that by-products never return, so that an uphill cycle can run, that a dose of Si or B limits itself, and that just one layer of a compound film can react in a cycle, and mixes freely. It also assumes that H and a co-reactant's own species don't crowd the precursor's, though in DFT's layers they do. Many windows rest on that, so a note gives rev-vdW-DF2's value with shared crowding where it differs. Each cycle has its own list of steps, whose choice can change a carbon-bearing precursor's growth hundreds of times, and decide whether there is any. A full layer can jam, since a step's products need their whole size in it, which can give a false lack of growth. Growth can be very sensitive to those sizes: making one residue 7% smaller cut one cycle's a hundredfold, and giving fragments that differ only in H their own sizes, in place of one, moved some onsets by over 200 K, in several functionals alike. Growth counts as the film's where it's near its composition, the precursor doesn't go on depositing with its residues, and no one foreign solid stays favoured, with over one atom a nm² of its foreign elements on the face, through all the doses (in unlimited growth, the precursor's) of the last cycle, or of most of the last ones where they swing. One usually is after some dose, so a real film may be impure. Growth doesn't count as self-limited where a longer dose of the precursor, or of a co-reactant with Al or Zn, was found to raise the deposit steeply, to several layers. All four functionals put every checked deposition from a halide, a carbonyl or RuO4 too far uphill, by about half of its enthalpy's mean size, so a lack of growth, or etching, may be false even where they agree. This model missed our pass mark against published processes (70% of each outcome right, and temperatures within 50 K, better than guessing their median and 75% in order). So did an earlier version, whose cases guided its changes. It ran at its own doses, on flat faces, and is fitted to no case, but wasn't built blind to any. Growth counted, self-limited or not, at any temperature that the paper tried, unless one foreign solid stayed favoured. The figures are rev-vdW-DF2's. Its new cases are too few for a pass. Of 6 processes that grew the metal, it grew it in 3, but all of those are just old cases with one more dose. In 6 that grew an oxide or a nitride, it grew no metal, but nothing else either. For 7 precursors, its temperatures of decomposition were a mean 219 K from the published ones (42% of the absolute temperature; +162 K with its sign), or 120 K (23%; +40 K) if their carbon can become graphite, against 85 K for guessing their median. Many of the published ones are only upper bounds, and one is disputed. On the old cases, which are no test of the changes, it grew the metal in 19 of the 24 that did (RPBE in 4, and rev-vdW-DF2 in 2 if every adsorbate crowds every other), and wrongly in 3 of the 11 that didn't. It was off by 78 K (16%; +58 K) in 18 lowest reported temperatures of growth, against 47 K for guessing, and by 267 K (50%; +255 K) in 8 of decomposition, or 126 K (24%; +37 K) with graphite, against 86 K. Temperatures outside 50 to 650 °C count as those ends, and without graphite 9 of the 15 precursors didn't decompose below 650 °C. Most of the processes that grew the metal burn the ligands of Ru, Rh or Ir, and none confirms the model's growth from a chloride, or of a silicide or an aluminide. The model also missed our pass mark on published processes for Co, Cu, Ni, Pt, W and four nitrides, with no silicide or aluminide among them. They were listed beforehand, but the model was then changed after runs on closely related cycles, and a few weren't calculated. In rev-vdW-DF2 it grew the metal in 13 of 15 that did (7 if every adsorbate crowds every other, and 4 in RPBE), though two of those were only a Cu precursor's own decomposition. The count stayed at 13 until more of nitrogen's steps were added, which made it 14, but that came after these results had been seen, so the gain is no test. It grew the metal in just 2 of 12 more that had been set aside as poorer tests. It grew a conducting nitride in 2 of 10 that did, and only from 450 °C. Of 28 that gave an oxide, another nitride or nothing, it wrongly grew the conductor in 11 (4 with that crowding), and nothing in 14. With O₂ or O₃ as the only co-reactant, all 12 processes of Co, Cu, Ni and W really gave oxides, but it gave the metal in 7. It was off by a mean 122 K (23% of the absolute temperature; +89 K with its sign) in 11 lowest reported temperatures of growth, most of all on the nitrides, against 79 K for guessing their median. In 11 temperatures of decomposition, many only bounds and none on Cu or Ni, it was off by 264 K (51%; +264 K), or 135 K (26%; +84 K) with graphite, against 66 K. Those figures count as 650 °C the 2 that didn't grow below that, and the 7 that didn't decompose (1 with graphite)."], "members": [{"member": "NiAl(100)", "note": "Any metal from the precursor by itself grows at this compound face's rates, though it would soon cover the face, so such growth may be false. The precursor's carbon has no sink in the model's main runs, so any that stays shuts the face, and limits the growth by assumption. A lack of deposition by the precursor alone, or a window's upper end, is therefore no sign that it's stable. In the other limit, if its carbon can also become graphite with no barrier, which may be too easy, the precursor alone first goes on depositing at 125 °C in rev-vdW-DF2. Only bare C atoms and chains become graphite, so any other fragments can jam the face, and delay that by over 100 K. At 275 °C in rev-vdW-DF2; 375 °C in optB88-vdW the cycles don't settle, but swing, and their mean is given. Such swings need the model's uniform layer, and may not be real. In rev-vdW-DF2 at 275 to 375 °C a dose converts or removes nearly all of the main solid in the one layer within reach, so with a deeper reach it might go on. Near or below the simulated amounts of O*, DFT's layers rebuild the face or react, so their saturation is unsure, and a real face may go on reacting.", "rev-vdW-DF2": 0.0, "r²SCAN+rVV10": 0.0, "optB88-vdW": 0.0, "RPBE": 0.0}, {"member": "NiAl(110)", "note": "Any metal from the precursor by itself grows at this compound face's rates, though it would soon cover the face, so such growth may be false. The precursor's carbon has no sink in the model's main runs, so any that stays shuts the face, and limits the growth by assumption. A lack of deposition by the precursor alone, or a window's upper end, is therefore no sign that it's stable. In the other limit, if its carbon can also become graphite with no barrier, which may be too easy, the precursor alone first goes on depositing at 50 °C in rev-vdW-DF2. Only bare C atoms and chains become graphite, so any other fragments can jam the face, and delay that by over 100 K.", "rev-vdW-DF2": 0.0, "r²SCAN+rVV10": 0.0, "optB88-vdW": 0.0, "RPBE": 0.0}, {"member": "Ni₂Al₃(10-11)", "note": "Any metal from the precursor by itself grows at this compound face's rates, though it would soon cover the face, so such growth may be false. The precursor's carbon has no sink in the model's main runs, so any that stays shuts the face, and limits the growth by assumption. A lack of deposition by the precursor alone, or a window's upper end, is therefore no sign that it's stable. In the other limit, if its carbon can also become graphite with no barrier, which may be too easy, the precursor alone first goes on depositing at 75 °C in rev-vdW-DF2. Only bare C atoms and chains become graphite, so any other fragments can jam the face, and delay that by over 100 K. ", "rev-vdW-DF2": 0.0, "r²SCAN+rVV10": 0.0, "optB88-vdW": 0.0, "RPBE": 0.0}], "agreement": {"margin": 25.0, "all methods but RPBE": {"on_each_member's_sign": {"agree": 0, "disagree": 0, "too_close_to_tell": 3}, "on_each_pair's_order": {"agree": 0, "disagree": 0, "too_close_to_tell": 3}}, "all methods": {"on_each_member's_sign": {"agree": 0, "disagree": 0, "too_close_to_tell": 3}, "on_each_pair's_order": {"agree": 0, "disagree": 0, "too_close_to_tell": 3}}, "r²SCAN+rVV10 against rev-vdW-DF2": {"on_each_member's_sign": {"agree": 0, "disagree": 0, "too_close_to_tell": 3}, "on_each_pair's_order": {"agree": 0, "disagree": 0, "too_close_to_tell": 3}, "mean_difference": 0.0, "mean_absolute_difference_as_percent_of_the_mean_size": null, "mean_absolute_difference_in_changes_between_members_as_percent_of_their_mean_size": null}, "optB88-vdW against rev-vdW-DF2": {"on_each_member's_sign": {"agree": 0, "disagree": 0, "too_close_to_tell": 3}, "on_each_pair's_order": {"agree": 0, "disagree": 0, "too_close_to_tell": 3}, "mean_difference": 0.0, "mean_absolute_difference_as_percent_of_the_mean_size": null, "mean_absolute_difference_in_changes_between_members_as_percent_of_their_mean_size": null}, "RPBE against rev-vdW-DF2": {"on_each_member's_sign": {"agree": 0, "disagree": 0, "too_close_to_tell": 3}, "on_each_pair's_order": {"agree": 0, "disagree": 0, "too_close_to_tell": 3}, "mean_difference": 0.0, "mean_absolute_difference_as_percent_of_the_mean_size": null, "mean_absolute_difference_in_changes_between_members_as_percent_of_their_mean_size": null}}}]}